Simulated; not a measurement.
{"title": "P dissolved in TiSi₂, between its sites and at its vacancies", "series": ["Light impurities in TiSi₂, at Si vacancies", "Light impurities in TiSi₂, at Ti vacancies", "Light impurities in TiSi₂, between the sites", "P in silicides, at vacancies", "P in silicides, between the sites"], "method": "Plane-wave PAW DFT in VASP 6.6.1, in a neutral periodic cell of the ideal crystal, of fixed size, with no spin–orbit coupling. The supercells have no spin, though PBEsol tested the guest's main structures for a moment. The learned potentials PET-OMat-S 1.0 and PET-MAD-S 1.6 proposed structures and shaped the optimiser's steps, and give none of the values. r²SCAN relaxed them with quicker settings: a coarse 2×2×2 k-mesh, a smearing of 0.2 eV, a cutoff of 400 eV, and softer PAW datasets, some with fewer semicore shells. Those also gave the guest's force constants, by central differences with the host held still. Its final energies are single points at 500 eV, with the recommended or harder datasets, on a 5×5×5 mesh in the coarse mesh's density (Harris's energy), extrapolated from a smearing of 0.1 eV to none. For those each structure was given any symmetry that it had within 0.1 Å, and stretched to those datasets' lattice, which was relaxed at 800 eV. r²SCAN+rVV10, PBEsol and RPBE gave single points at those structures on the coarse mesh, stretched to each one's own lattice (for r²SCAN+rVV10 only to first order, by the pressure), and take r²SCAN's correction for the mesh and its force constants. Each relaxed its own gases and elements.", "search": "Each potential relaxed the guest from starts all over the crystal and within 2.8 Å of each vacancy, and shook the lowest forms. Forms with a neighbour of another element in the vacancy, and the guest at that neighbour's site, were also sought. r²SCAN screened the unlike low ones by single points, and relaxed the likeliest. A lower form can be missed, and the guest meets no other defect or guest. Twenty random cases were searched again, harder and from another seed but with the same potentials. They gave no lower interstitial, and one trap that was 0.04 eV lower. ", "definitions": "A solution energy is that of putting one guest atom in the crystal, in the lowest form found, and is positive where that costs energy. It's static unless it has the zero-point energies, of the guest and the gas alone. At a vacancy the guest may take the empty site or lie beside it, and the removed atom joins its own pure element (diamond-cubic Si; hexagonal close-packed Ti), so those energies are lower in a crystal that is poor in that element, and the sites are not for one equilibrium. A binding energy is that gained when an interstitial guest meets a vacancy that is already there. A solubility is the guests per host atom in equilibrium with 1 bar of each named gas, for an ideal gas and guests that don't meet. Above about −2 it only says how far the guest's activity must fall for the solution to be dilute, and any compound that the guest forms with the host would cap it. Values at a temperature count the guest's own harmonic vibrations and its equivalent places, but not the host's vibrations, expansion, melting or changes of phase, which can be worth a decade or two. A relaxation volume is the defect's swelling of the crystal at a fixed shape: the rise in the cell's pressure times its volume, over the bulk modulus for an even scaling of the perfect crystal. A free crystal's can differ much where the crystal is anisotropic or its atoms shift under pressure, and a small one even in sign. The strain energy is roughly what the even swelling would release, and hasn't been taken off.", "known_errors": "We found no sound measurement for this sort of guest and host, so these values are unchecked. In tests, a still finer mesh moved solution and binding energies by up to 0.07 eV (6%) in eight cases, harder datasets at 600 eV by up to 0.04 eV (1%) in six, and a self-consistent density moved five solution energies by up to 0.03 eV (1%). Seventeen metals' vacancies were within 3% of a second program's. The fine mesh's own correction can be 0.6 eV (20 to 60%), so the other methods, which borrow it, aren't wholly independent. The cell's size wasn't tested. Relaxation volumes come from the coarse mesh, and were up to 12% off for five interstitials, and probably about 20% for copper's vacancy, though one doubtful test gave 50%.", "doubts": ["Some of these results are doubtful; see the notes after them."], "host": {"name": "TiSi₂", "structure": "the C54 phase", "space_group": "Fddd (70)", "r²SCAN lattice constants, Å": [4.783, 8.236, 8.526], "r²SCAN bulk modulus, under a uniform stretch with no relaxation, GPa": 151, "supercell": "96 sites, about 12 Å or more from their images", "formation energy, eV per atom": {"r²SCAN": -0.52, "r²SCAN+rVV10": -0.55, "PBEsol": -0.67, "RPBE": -0.52}, "r²SCAN mean Bader charges, e": {"Ti": 1.23, "Si": -0.62}}, "forms": {"as an interstitial": {"solution energy, eV": {"from P₂ gas": {"static": {"r²SCAN": 1.05, "r²SCAN+rVV10": 0.9, "PBEsol": 0.9, "RPBE": 1.43}, "with zero-point energies": {"r²SCAN": 1.08, "r²SCAN+rVV10": 0.92, "PBEsol": 0.93, "RPBE": 1.45}}, "from PH₃, leaving H₂": {"static": {"r²SCAN": 2.03, "r²SCAN+rVV10": 1.87, "PBEsol": 1.97, "RPBE": 2.23}, "with zero-point energies": {"r²SCAN": 1.84, "r²SCAN+rVV10": 1.68, "PBEsol": 1.79, "RPBE": 2.05}}}, "agreement": "r²SCAN, r²SCAN+rVV10, PBEsol and RPBE put the static solution energy from P₂ gas from 0.90 to 1.43 eV, a spread of 50% of r²SCAN's value.", "log₁₀ of the solubility in this form": {"under P₂": {"100 °C": {"r²SCAN": -18.5, "r²SCAN+rVV10": -16.4, "PBEsol": -16.6, "RPBE": -23.6}, "400 °C": {"r²SCAN": -12.0, "r²SCAN+rVV10": -10.8, "PBEsol": -10.9, "RPBE": -14.8}, "800 °C": {"r²SCAN": -8.9, "r²SCAN+rVV10": -8.2, "PBEsol": -8.2, "RPBE": -10.7}}, "under PH₃ and H₂": {"100 °C": {"r²SCAN": -24.9, "r²SCAN+rVV10": -22.8, "PBEsol": -24.3, "RPBE": -27.8}, "400 °C": {"r²SCAN": -13.1, "r²SCAN+rVV10": -11.9, "PBEsol": -12.8, "RPBE": -14.7}, "800 °C": {"r²SCAN": -7.5, "r²SCAN+rVV10": -6.8, "PBEsol": -7.3, "RPBE": -8.5}}}, "r²SCAN's lowest form": {"form": "The guest is on a site of Si, 0.03 Å from its centre. Site with no atom of its own within 0.7 Å: Si (4.2 Å from the guest). An atom of Si (3.9 Å from the guest) lies off the sites, or shares one. An atom of Si (4.9 Å from the guest) lies off the sites, or shares one.", "guest's nearest atoms' distances, Å": {"Ti": [2.5, 2.5, 2.69, 2.7, 2.76], "Si": [2.54, 2.54, 2.69, 2.86, 2.89, 3.18, 3.22, 3.24, 3.24]}, "guest's Bader charge, e": -1.16, "guest's Bader volume, Å³": 17.6, "quanta of the guest's vibrations, meV": [29, 30, 39], "relaxation volume, Å³": 16.2, "strain energy of the fixed cell, eV": 0.09, "atoms around the guest (x y z from it, Å)": "Ti 1.12 -0.80 -2.08; Ti -1.16 -0.74 2.09; Si 1.24 0.58 2.14; Si -1.23 0.59 -2.14; Ti -2.36 1.28 0.02; Si -0.07 2.69 0.08; Ti 2.36 1.30 -0.06; Ti 0.01 -2.76 0.00; Si -2.44 -1.50 0.01; Si 2.47 -1.50 -0.01; Si -1.19 2.01 2.15; Si -1.22 -2.09 -2.12; Si 1.22 -2.10 2.14; Si 0.98 2.35 -2.00"}, "other low forms": [{"static energy over that form, eV": {"r²SCAN": 0.0, "r²SCAN+rVV10": 0.0, "PBEsol": 0.01, "RPBE": 0.0}, "in r²SCAN": {"form": "The guest is on a site of Si, 0.0 Å from its centre. Site with no atom of its own within 0.7 Å: Si (2.7 Å from the guest). An atom of Si (3.3 Å from the guest) lies off the sites, or shares one. An atom of Si (3.3 Å from the guest) lies off the sites, or shares one.", "guest's nearest atoms' distances, Å": {"Ti": [2.51, 2.51, 2.72, 2.73, 2.73], "Si": [2.53, 2.53, 2.86, 2.86, 3.22, 3.22]}, "guest's Bader charge, e": -1.12, "guest's Bader volume, Å³": 18.2, "quanta of the guest's vibrations, meV": [29, 30, 38], "relaxation volume, Å³": 16.1, "strain energy of the fixed cell, eV": 0.09, "atoms around the guest (x y z from it, Å)": "Ti -1.18 -0.76 2.08; Ti 1.18 -0.76 -2.08; Si -1.21 0.62 -2.13; Si 1.21 0.62 2.13; Ti 0.00 -2.72 0.00; Ti 2.42 1.26 -0.01; Ti -2.42 1.26 0.01; Si 2.43 -1.50 0.01; Si -2.43 -1.50 -0.01; Si -1.22 -2.08 -2.15; Si 1.22 -2.08 2.15; Si -1.39 1.78 2.36; Si 1.39 1.78 -2.36; Si -0.94 3.13 0.62; Si 0.94 3.13 -0.62"}}, {"static energy over that form, eV": {"r²SCAN": 0.01, "r²SCAN+rVV10": 0.01, "PBEsol": 0.01, "RPBE": 0.01}, "in r²SCAN": {"form": "The guest is on a site of Si, 0.04 Å from its centre. Site with no atom of its own within 0.7 Å: Si (4.8 Å from the guest). An atom of Si (3.9 Å from the guest) lies off the sites, or shares one. An atom of Si (5.8 Å from the guest) lies off the sites, or shares one.", "guest's nearest atoms' distances, Å": {"Ti": [2.5, 2.51, 2.67, 2.68, 2.81], "Si": [2.52, 2.53, 2.65, 2.88, 2.9, 3.2, 3.23, 3.23]}, "guest's Bader charge, e": -1.16, "guest's Bader volume, Å³": 17.6, "quanta of the guest's vibrations, meV": [28, 31, 39], "relaxation volume, Å³": 16.2, "strain energy of the fixed cell, eV": 0.09, "atoms around the guest (x y z from it, Å)": "Ti -1.18 -0.73 2.08; Ti 1.20 -0.75 -2.07; Si -1.20 0.58 -2.15; Si 1.21 0.59 2.14; Si -0.02 2.65 0.01; Ti 2.30 1.36 -0.02; Ti -2.35 1.27 0.00; Ti -0.03 -2.81 -0.01; Si -2.44 -1.52 0.00; Si 2.23 -1.86 0.13; Si -1.20 2.05 2.14; Si -1.20 -2.10 -2.14; Si 1.15 2.11 -2.16; Si 1.13 -2.11 2.21"}}]}, "at the Si vacancy": {"lone vacancy's formation energy, eV": {"r²SCAN": 2.46, "r²SCAN+rVV10": 2.6, "PBEsol": 2.92, "RPBE": 2.37}, "solution energy, with the making of the vacancy, eV": {"from P₂ gas": {"static": {"r²SCAN": -1.45, "r²SCAN+rVV10": -1.62, "PBEsol": -1.63, "RPBE": -1.03}, "with zero-point energies": {"r²SCAN": -1.43, "r²SCAN+rVV10": -1.6, "PBEsol": -1.6, "RPBE": -1.01}}, "from PH₃, leaving H₂": {"static": {"r²SCAN": -0.48, "r²SCAN+rVV10": -0.65, "PBEsol": -0.55, "RPBE": -0.23}, "with zero-point energies": {"r²SCAN": -0.67, "r²SCAN+rVV10": -0.84, "PBEsol": -0.74, "RPBE": -0.41}}}, "binding energy, eV": {"static": {"r²SCAN": 4.96, "r²SCAN+rVV10": 5.12, "PBEsol": 5.45, "RPBE": 4.83}, "with zero-point energies": {"r²SCAN": 4.96, "r²SCAN+rVV10": 5.12, "PBEsol": 5.45, "RPBE": 4.83}}, "agreement": "r²SCAN, r²SCAN+rVV10, PBEsol and RPBE put the static binding energy from 4.83 to 5.45 eV, a spread of 13% of r²SCAN's value.", "log₁₀ of the vacancies per host atom that would trap half of the guests": {"100 °C": {"r²SCAN": -66.5, "r²SCAN+rVV10": -68.6, "PBEsol": -73.2, "RPBE": -64.8}, "400 °C": {"r²SCAN": -36.7, "r²SCAN+rVV10": -37.8, "PBEsol": -40.3, "RPBE": -35.7}, "800 °C": {"r²SCAN": -22.8, "r²SCAN+rVV10": -23.5, "PBEsol": -25.1, "RPBE": -22.2}}, "in r²SCAN": {"form": "The guest is on a site of Si, 0.03 Å from its centre.", "guest's nearest atoms' distances, Å": {"Ti": [2.5, 2.5, 2.69, 2.69, 2.76], "Si": [2.54, 2.54, 2.67, 2.87, 2.87, 3.21, 3.21, 3.24, 3.24]}, "guest's Bader charge, e": -1.15, "guest's Bader volume, Å³": 17.5, "quanta of the guest's vibrations, meV": [28, 30, 39], "relaxation volume, Å³": -1.7, "strain energy of the fixed cell, eV": 0.0, "atoms around the guest (x y z from it, Å)": "Ti 1.18 -0.74 2.08; Ti -1.18 -0.74 -2.08; Si 1.22 0.59 -2.15; Si -1.22 0.59 2.15; Si 0.00 2.67 0.00; Ti 2.36 1.29 0.00; Ti -2.36 1.29 0.00; Ti 0.00 -2.76 0.00; Si 2.45 -1.51 0.00; Si -2.45 -1.51 0.00; Si 1.20 2.06 2.14; Si -1.20 2.06 -2.14; Si 1.21 -2.10 -2.14; Si -1.21 -2.10 2.14"}}, "at the Ti vacancy": {"lone vacancy's formation energy, eV": {"r²SCAN": 4.17, "r²SCAN+rVV10": 4.26, "PBEsol": 4.15, "RPBE": 3.83}, "solution energy, with the making of the vacancy, eV": {"from P₂ gas": {"static": {"r²SCAN": 3.29, "r²SCAN+rVV10": 3.12, "PBEsol": 2.67, "RPBE": 3.23}, "with zero-point energies": {"r²SCAN": 3.32, "r²SCAN+rVV10": 3.14, "PBEsol": 2.69, "RPBE": 3.26}}, "from PH₃, leaving H₂": {"static": {"r²SCAN": 4.27, "r²SCAN+rVV10": 4.1, "PBEsol": 3.74, "RPBE": 4.04}, "with zero-point energies": {"r²SCAN": 4.08, "r²SCAN+rVV10": 3.9, "PBEsol": 3.55, "RPBE": 3.86}}}, "binding energy, eV": {"static": {"r²SCAN": 1.93, "r²SCAN+rVV10": 2.04, "PBEsol": 2.39, "RPBE": 2.03}, "with zero-point energies": {"r²SCAN": 1.93, "r²SCAN+rVV10": 2.04, "PBEsol": 2.39, "RPBE": 2.03}}, "agreement": "r²SCAN, r²SCAN+rVV10, PBEsol and RPBE put the static binding energy from 1.93 to 2.39 eV, a spread of 24% of r²SCAN's value.", "log₁₀ of the vacancies per host atom that would trap half of the guests": {"100 °C": {"r²SCAN": -26.2, "r²SCAN+rVV10": -27.6, "PBEsol": -32.4, "RPBE": -27.5}, "400 °C": {"r²SCAN": -14.6, "r²SCAN+rVV10": -15.3, "PBEsol": -18.0, "RPBE": -15.3}, "800 °C": {"r²SCAN": -9.2, "r²SCAN+rVV10": -9.6, "PBEsol": -11.3, "RPBE": -9.6}}, "in r²SCAN": {"form": "The guest is on a site of Si, 0.19 Å from its centre. An atom of Si (3.5 Å from the guest) stands on a site of Ti.", "guest's nearest atoms' distances, Å": {"Si": [2.48, 2.48, 2.52, 2.95, 2.97, 3.12, 3.14], "Ti": [2.54, 2.54, 2.62, 2.62]}, "guest's Bader charge, e": -1.15, "guest's Bader volume, Å³": 17.8, "quanta of the guest's vibrations, meV": [30, 32, 37], "relaxation volume, Å³": 1.0, "strain energy of the fixed cell, eV": 0.0, "atoms around the guest (x y z from it, Å)": "Si 0.00 2.48 0.03; Si 1.22 0.43 -2.12; Si -1.22 0.43 2.17; Ti -1.17 -0.84 -2.08; Ti 1.14 -0.91 2.08; Ti 2.35 1.15 0.03; Ti -2.36 1.15 0.02; Si 2.48 -1.60 0.03; Si -2.51 -1.59 -0.04; Si -1.21 1.94 -2.12; Si 1.20 1.92 2.18; Si 1.15 -2.23 -2.12; Si -1.21 -2.20 2.16; Si -0.04 -3.44 0.28"}}}, "notes_on_the_results": {"doubts": ["In the lowest interstitial at least one of the host's atoms has left its own site, which may take a high barrier. The values assume that such an atom stays near, though it may go off altogether and leave the guest with a vacancy. By the quicker settings, the guest in the undisturbed crystal lies about 0.3 eV higher, and would have a higher solution energy, a stronger binding to vacancies and perhaps a lower barrier, by up to that much."]}, "run_times": ["a perfect crystal, relaxed in r²SCAN in VASP, 4 runs (2 to 6 atoms): 74 to 2,178 s each on 32 vCPUs (AMD EPYC, Intel Xeon).", "a perfect crystal, relaxed in PBEsol in VASP, 3 runs (2 to 6 atoms): 35 to 829 s each on 32 vCPUs (AMD EPYC).", "a perfect crystal, relaxed in RPBE in VASP, 3 runs (2 to 6 atoms): 33 to 1,400 s each on 32 vCPUs (AMD EPYC, Intel Xeon).", "a perfect crystal, relaxed in r²SCAN+rVV10 in VASP, 3 runs (2 to 6 atoms): 77 to 1,338 s each on 32 vCPUs (AMD EPYC).", "a reference gas, relaxed in r²SCAN in VASP, with its vibrations, 3 runs (2 to 4 atoms): 186 to 377 s each on 16 vCPUs (AMD EPYC).", "a reference gas, relaxed in PBEsol in VASP, with its vibrations, 3 runs (2 to 4 atoms): 65 to 195 s each on 16 vCPUs (AMD EPYC, Intel Xeon).", "a reference gas, relaxed in RPBE in VASP, with its vibrations, 3 runs (2 to 4 atoms): 90 to 153 s each on 16 vCPUs (AMD EPYC).", "a reference gas, relaxed in r²SCAN+rVV10 in VASP, with its vibrations, 3 runs (2 to 4 atoms): 446 to 859 s each on 16 vCPUs (AMD EPYC).", "single points in r²SCAN and r²SCAN+rVV10 in VASP, with Bader charges by critic2, and r²SCAN's levels on the fine mesh, 14 runs (95 to 97 atoms): 1,942 to 7,398 s each on 32 vCPUs (AMD EPYC, Intel Xeon).", "a PBEsol single point in VASP, on the coarse mesh, 14 runs (95 to 97 atoms): 315 to 635 s each on 16 vCPUs (AMD EPYC, Intel Xeon).", "a RPBE single point in VASP, on the coarse mesh, 14 runs (95 to 97 atoms): 351 to 614 s each on 16 vCPUs (AMD EPYC, Intel Xeon).", "a search for forms and paths with the learned potential PET-OMat-S 1.0, which only proposes structures (97 atoms): 1,003 s on 8 vCPUs (AMD EPYC).", "a search for forms and paths with the learned potential PET-MAD-S 1.6, which only proposes structures (97 atoms): 968 s on 8 vCPUs (Intel Xeon).", "the choice of the next runs, with any further paths from the learned potential PET-OMat-S 1.0, 33 runs: 2 to 50 s each on 4 vCPUs (AMD EPYC, Intel Xeon).", "a r²SCAN single point in VASP, to screen a proposed structure, 144 runs (95 to 97 atoms): 261 to 681 s each on 16 vCPUs (AMD EPYC, Intel Xeon).", "a r²SCAN relaxation in VASP, with the guest's force constants, 18 runs (96 to 97 atoms): 927 to 3,251 s each on 32 vCPUs (AMD EPYC, Intel Xeon).", "a r²SCAN search for a saddle in VASP, with the guest's force constants and a descent to its ends, 19 runs (97 atoms): 508 to 4,372 s each on 32 vCPUs (AMD EPYC, Intel Xeon).", "a r²SCAN search for a saddle in VASP, from an elastic band, with the guest's force constants and a descent to its ends, 4 runs (97 atoms): 2,321 to 5,695 s each on 32 vCPUs (AMD EPYC).", "PBEsol single points in VASP, with and without spin, 4 runs (96 to 97 atoms): 1,005 to 1,300 s each on 16 vCPUs (AMD EPYC, Intel Xeon).", "a search for single sites' forms with the learned potential PET-MAD-S 1.6, which only proposes structures, 2 runs (95 atoms): 234 to 394 s each on 4 vCPUs (AMD EPYC).", "a search for single sites' forms with the learned potential PET-OMat-S 1.0, which only proposes structures, 2 runs (95 atoms): 161 to 222 s each on 4 vCPUs (AMD EPYC).", "a r²SCAN relaxation in VASP, 2 runs (95 atoms): 651 to 795 s each on 32 vCPUs (AMD EPYC).", "a search for the guest's forms at a vacancy with the learned potential PET-OMat-S 1.0, which only proposes structures, 4 runs (96 atoms): 74 to 265 s each on 8 vCPUs (AMD EPYC, Intel Xeon).", "a search for the guest's forms at a vacancy with the learned potential PET-MAD-S 1.6, which only proposes structures, 2 runs (96 atoms): 145 to 186 s each on 8 vCPUs (AMD EPYC)."]}